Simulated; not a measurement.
{"material": "YAu2Si2", "structure_type": "ThCr2Si2 type", "space_group": "I4/mmm (139)", "method": "Plane-wave PAW DFT, on a perfect, fully ordered crystal. r²SCAN, PBEsol and RPBE each relaxed it at 0 K within its space group, and searched its primitive cell for a lower electronic or magnetic state. Each keeps its own lattice. The main method is r²SCAN, whose lattice and moments any further method takes, with no such search. Spin–orbit coupling is left out unless it's named. The values are thermal means at 295 K over the interpolated bands' Fermi surface, of both spins. ρλ is the resistivity times the mean free path if every state has the same path, and at equal specularity and reflection a lower one usually means that walls and grain boundaries cost less. Its mean is that of the mean conductivity. The ballistic conductance is per area of the named plane. Sheets are counted in the double-zone scheme where the space group sticks bands together. These values have no lab check of their own.", "conventional_cell_by_method": {"r²SCAN": {"a_A": 4.2504, "c_A": 10.1706}, "PBEsol": {"a_A": 4.2155, "c_A": 10.1318}, "RPBE": {"a_A": 4.3091, "c_A": 10.2874}}, "primitive_cell_in_r²SCAN": {"vectors_A": [[-2.1252, 2.1252, 5.0853], [2.1252, -2.1252, 5.0853], [2.1252, 2.1252, -5.0853]], "fractional_sites": [["Y", 0.0, 0.0, 0.0], ["Si", 0.3875, 0.3875, 0.0], ["Si", 0.6125, 0.6125, 0.0], ["Au", 0.75, 0.25, 0.5], ["Au", 0.25, 0.75, 0.5]]}, "by_method": {"r²SCAN": {"rho_lambda_1e-16_ohm_m2": {"along a": 18.2, "along c": 15.5, "mean": 17.2}, "ballistic_conductance_1e15_S_m2": {"(001)": 0.439, "(100)": 0.421, "(110)": 0.414, "(101)": 0.433, "(111)": 0.42, "mean over all planes": 0.436}, "area_of_both_spins_per_A2": 17.8, "mean_speed_1e5_m_s": 8.82, "states_per_eV_and_atom": 0.246}, "PBEsol": {"rho_lambda_1e-16_ohm_m2": {"along a": 17.6, "along c": 14.8, "mean": 16.5}, "ballistic_conductance_1e15_S_m2": {"(001)": 0.461, "(100)": 0.436, "(110)": 0.432, "(101)": 0.45, "(111)": 0.437, "mean over all planes": 0.453}, "area_of_both_spins_per_A2": 18.5, "mean_speed_1e5_m_s": 8.5, "states_per_eV_and_atom": 0.256}, "RPBE": {"rho_lambda_1e-16_ohm_m2": {"along a": 18.2, "along c": 15.1, "mean": 17.0}, "ballistic_conductance_1e15_S_m2": {"(001)": 0.449, "(100)": 0.422, "(110)": 0.419, "(101)": 0.435, "(111)": 0.424, "mean over all planes": 0.44}, "area_of_both_spins_per_A2": 17.9, "mean_speed_1e5_m_s": 8.41, "states_per_eV_and_atom": 0.264}, "r²SCAN with spin–orbit coupling": {"rho_lambda_1e-16_ohm_m2": {"along a": 18.5, "along c": 15.9, "mean": 17.6}, "ballistic_conductance_1e15_S_m2": {"(001)": 0.426, "(100)": 0.413, "(110)": 0.404, "(101)": 0.424, "(111)": 0.412, "mean over all planes": 0.427}, "area_of_both_spins_per_A2": 17.4, "mean_speed_1e5_m_s": 8.55, "states_per_eV_and_atom": 0.251}, "LAK": {"rho_lambda_1e-16_ohm_m2": {"along a": 18.4, "along c": 16.2, "mean": 17.6}, "ballistic_conductance_1e15_S_m2": {"(001)": 0.421, "(100)": 0.414, "(110)": 0.406, "(101)": 0.424, "(111)": 0.412, "mean over all planes": 0.425}, "area_of_both_spins_per_A2": 17.3, "mean_speed_1e5_m_s": 8.9, "states_per_eV_and_atom": 0.242}, "TASK": {"rho_lambda_1e-16_ohm_m2": {"along a": 18.7, "along c": 16.4, "mean": 17.9}, "ballistic_conductance_1e15_S_m2": {"(001)": 0.413, "(100)": 0.408, "(110)": 0.397, "(101)": 0.418, "(111)": 0.405, "mean over all planes": 0.419}, "area_of_both_spins_per_A2": 17.1, "mean_speed_1e5_m_s": 9.55, "states_per_eV_and_atom": 0.226}, "HSE06": {"rho_lambda_1e-16_ohm_m2": {"along a": 18.8, "along c": 16.7, "mean": 18.0}, "ballistic_conductance_1e15_S_m2": {"(001)": 0.41, "(100)": 0.406, "(110)": 0.396, "(101)": 0.416, "(111)": 0.404, "mean over all planes": 0.416}, "area_of_both_spins_per_A2": 17.0, "mean_speed_1e5_m_s": 9.76, "states_per_eV_and_atom": 0.219}}, "mean_rho_lambda": {"range_across_methods_as_percent_of_their_mean": 8.6, "over_copper's_in_the_same_functional": {"r²SCAN": 2.62, "PBEsol": 2.54, "RPBE": 2.46, "r²SCAN with spin–orbit coupling": 2.67, "LAK": 2.67, "TASK": 2.72, "HSE06": 2.74}}, "sheets_in_r²SCAN_at_0_K_with_at_least_1_percent_of_the_area": [{"copies": 1, "form": "open", "percent_of_the_area": 62.0, "mean_speed_1e5_m_s": 9.66}, {"copies": 1, "form": "open", "percent_of_the_area": 38.0, "mean_speed_1e5_m_s": 7.31}], "percent_of_the_projected_states_within_0.1_eV_of_the_Fermi_level_in_r²SCAN": {"Y s": 2, "Y p": 1, "Y d": 32, "Si s": 4, "Si p": 37, "Si d": 1, "Au s": 3, "Au p": 7, "Au d": 14}, "run_times": ["r²SCAN relaxation of the crystal, with a search for lower electronic states, in the DFT code (5 atoms): 158 s on 32 vCPUs (AMD EPYC).", "PBEsol relaxation of the crystal, with a search for lower electronic states, in the DFT code (5 atoms): 102 s on 32 vCPUs (AMD EPYC).", "RPBE relaxation of the crystal, with a search for lower electronic states, in the DFT code (5 atoms): 163 s on 32 vCPUs (AMD EPYC).", "r²SCAN Fermi surface, in the DFT code (5 atoms): 31 s on 16 vCPUs (AMD EPYC).", "PBEsol Fermi surface, in the DFT code (5 atoms): 20 s on 16 vCPUs (AMD EPYC).", "RPBE Fermi surface, in the DFT code (5 atoms): 19 s on 16 vCPUs (AMD EPYC).", "r²SCAN with spin–orbit coupling Fermi surface, in the DFT code (5 atoms): 36 s on 16 vCPUs (AMD EPYC).", "LAK Fermi surface, in the DFT code (5 atoms): 17 s on 16 vCPUs (AMD EPYC).", "TASK Fermi surface, in the DFT code (5 atoms): 20 s on 16 vCPUs (AMD EPYC).", "HSE06 Fermi surface, in the DFT code (5 atoms): 61 s on 16 vCPUs (AMD EPYC)."]}